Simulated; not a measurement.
{"series": "Interstitials at the stacking fault (4,1) on (0 0 0 1) in 4H-SiC", "what_changes": "the guest", "about": "These values are gathered from the members' own records, and the series may have further members that aren't given here. A pair of members is compared in the methods that have both. The methods disagree on it if two put it in opposite orders, each by more than any stated margin, and it's otherwise too close to tell if one is within that margin. Signs are counted likewise. A percentage is null where the mean size is within the margin. Agreement between methods doesn't show that they're right.", "quantities": [{"quantity": "the segregation energy on the lowest site found near the fault's middle, in eV", "methods_and_checks": [{"for": ["interstitial H, at a charge of +1", "interstitial Li, at a charge of +1", "interstitial Na, at a charge of +1", "interstitial Cu, at a charge of +1"], "about": "Each energy is against a site far from the fault, and is negative where the fault binds the guest. The fault is polar: in r²SCAN an electron's potential energy steps by −0.068 eV across it, as the height rises towards the cation face. So a positive guest lies 0.068 eV higher anywhere above the fault, until free carriers screen the step. Its energies are shifted to count from the crystal on the other side, with the repeated cell's own field taken out. Every method takes r²SCAN's step, so they agree more than they otherwise would. r²SCAN relaxed a member in VASP 6.6.1, with plane waves and PAW, and any other functional is a single point on that structure, scaled to its own volume but for HSE06, which had one k-point and adds r²SCAN's change from that to its mesh. No segregation energy has been checked against a measurement. Any checks and tests that are quoted were made in another program, our DFT code, on like cells. On 33 cases in semiconductors, the two programs' segregation energies differed on average by 0.005 eV (2%) in r²SCAN and 0.004 (2%) in HSE06, and at most by 0.04 of 1.5 eV."}, {"for": ["interstitial He, neutral"], "about": "Each energy is against a site far from the fault, and is negative where the fault binds the guest. r²SCAN relaxed a member in VASP 6.6.1, with plane waves and PAW, and any other functional is a single point on that structure, scaled to its own volume but for HSE06, which had one k-point and adds r²SCAN's change from that to its mesh. No segregation energy has been checked against a measurement. Any checks and tests that are quoted were made in another program, our DFT code, on like cells. On 33 cases in semiconductors, the two programs' segregation energies differed on average by 0.005 eV (2%) in r²SCAN and 0.004 (2%) in HSE06, and at most by 0.04 of 1.5 eV."}], "members": [{"member": "interstitial H, at a charge of +1", "r2SCAN": 0.003, "HSE06": 0.004, "PBEsol": 0.015}, {"member": "interstitial He, neutral", "r2SCAN": -0.009, "HSE06": -0.009, "PBEsol": -0.009}, {"member": "interstitial Li, at a charge of +1", "r2SCAN": 0.011, "HSE06": 0.009, "PBEsol": 0.009}, {"member": "interstitial Na, at a charge of +1", "r2SCAN": 0.115, "HSE06": 0.121, "PBEsol": 0.114}, {"member": "interstitial Cu, at a charge of +1", "r2SCAN": 0.009, "HSE06": 0.008, "PBEsol": 0.005}], "agreement": {"margin": 0.01, "all methods": {"on_each_member's_sign": {"agree": 1, "disagree": 0, "too_close_to_tell": 4}, "on_each_pair's_order": {"agree": 7, "disagree": 0, "too_close_to_tell": 3}}, "HSE06 against r2SCAN": {"on_each_member's_sign": {"agree": 1, "disagree": 0, "too_close_to_tell": 4}, "on_each_pair's_order": {"agree": 7, "disagree": 0, "too_close_to_tell": 3}, "mean_difference": 0.0008, "mean_absolute_difference_as_percent_of_the_mean_size": 6.8, "mean_absolute_difference_in_changes_between_members_as_percent_of_their_mean_size": 7.0}, "PBEsol against r2SCAN": {"on_each_member's_sign": {"agree": 1, "disagree": 0, "too_close_to_tell": 4}, "on_each_pair's_order": {"agree": 7, "disagree": 0, "too_close_to_tell": 3}, "mean_difference": 0.001, "mean_absolute_difference_as_percent_of_the_mean_size": 12.9, "mean_absolute_difference_in_changes_between_members_as_percent_of_their_mean_size": 13.3}}}]}